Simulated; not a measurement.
{"series": "Reactions of In(CH3)3 in the gas: exchange at In–CH3", "what_changes": "the other molecule", "about": "These values are gathered from the members' own records, and the series may have further members that aren't given here. A pair of members is compared in the methods that have both. The methods disagree on it if two put it in opposite orders, each by more than any stated margin, and it's otherwise too close to tell if one is within that margin. Signs are counted likewise. A percentage is null where the mean size is within the margin. Agreement between methods doesn't show that they're right.", "quantities": [{"quantity": "the reaction's enthalpy at 298 K, in kJ/mol", "methods_and_checks": ["Single points in def2-TZVPD in PySCF, on ωB97X-D3(BJ) structures (or in a few cases ωB97X-V's) that the learned potential OrbMol-v2 proposed, with harmonic thermal terms. Each is one reaction of free molecules in the gas, which was listed by rule, and the pair may react faster in another way. Against measurements on small molecules, ωB97M-V missed three of our five marks. Its reaction enthalpies are off by 7 kJ/mol on average (8%) in 27 cases with no transition metal, which passed, and by 20 (24%) in 14 with one, which missed. Its 16 rates of abstraction are off threefold on average, which passed. Its 12 other rates are off twentyfold, and their changes between like cases by 106%, which missed. The worst are its only two of transition metals: Ti(NMe2)4 with NH3 is ten million times too slow, for no known reason, and Fe(CO)4 with H2, which changes spin, 20,000 times too fast. Its 20 activation energies are off by 7 kJ/mol (42%), which missed. In that order CCSD(T), which lacks that Ti case, is off by 6%, 16%, elevenfold, eightfold and 21%. Four more cases have no calculated rate. Nearly all the rates are of silanes and germanes, and none is of Mo, W, Ru, Rh or Ir, nor of an exchange between centres, a silylation, an addition to an oxo or a transfer of O."], "members": [{"member": "In(CH3)3 + (CH3)2NNH2 → In(CH3N(CH3)NH)(CH3)2 + CH4", "ωB97M-V": -50.3, "PW6B95-D3(BJ)": -52.4, "PBE0-D3(BJ)": -48.8, "r²SCAN-D4": -55.9}, {"member": "In(CH3)3 + (CH3)3CNH2 → In((CH3)3CNH)(CH3)2 + CH4", "ωB97M-V": -46.2, "PW6B95-D3(BJ)": -49.2, "PBE0-D3(BJ)": -43.9, "r²SCAN-D4": -50.8}, {"member": "In(CH3)3 + Al(C2H5)3 → In(C2H5)(CH3)2 + Al(C2H5)2(CH3)", "ωB97M-V": -2.0, "PW6B95-D3(BJ)": -2.2, "PBE0-D3(BJ)": -2.2, "r²SCAN-D4": -3.1}, {"member": "In(CH3)3 + Al(CH3)2Cl → In(CH3)2Cl + Al(CH3)3", "ωB97M-V": 11.0, "PW6B95-D3(BJ)": 8.2, "PBE0-D3(BJ)": 8.4, "r²SCAN-D4": 7.1}, {"member": "In(CH3)3 + Al(N(CH3)2)3 → In(N(CH3)2)(CH3)2 + Al(N(CH3)2)2(CH3)", "note": "Its own record has doubts.", "ωB97M-V": 36.2, "PW6B95-D3(BJ)": 36.4, "PBE0-D3(BJ)": 33.8, "r²SCAN-D4": 32.0}, {"member": "In(CH3)3 + AlCl3 → In(CH3)2Cl + Al(CH3)Cl2", "note": "Its own record has doubts.", "ωB97M-V": -25.5, "PW6B95-D3(BJ)": -28.4, "PBE0-D3(BJ)": -28.5, "r²SCAN-D4": -28.4}, {"member": "In(CH3)3 + AlH(CH3)2 → InH(CH3)2 + Al(CH3)3", "note": "Its own record has doubts.", "ωB97M-V": -25.4, "PW6B95-D3(BJ)": -24.0, "PBE0-D3(BJ)": -25.3, "r²SCAN-D4": -27.1}, {"member": "In(CH3)3 + AlH3 → InH(CH3)2 + AlH2(CH3)", "ωB97M-V": -26.0, "PW6B95-D3(BJ)": -25.1, "PBE0-D3(BJ)": -26.3, "r²SCAN-D4": -28.2}, {"member": "In(CH3)3 + AlI3 → In(CH3)2I + Al(CH3)I2", "ωB97M-V": -54.7, "PW6B95-D3(BJ)": -54.4, "PBE0-D3(BJ)": -54.9, "r²SCAN-D4": -57.8}, {"member": "In(CH3)3 + BBr3 → In(CH3)2Br + BBr2CH3", "ωB97M-V": -131.4, "PW6B95-D3(BJ)": -132.2, "PBE0-D3(BJ)": -132.3, "r²SCAN-D4": -133.9}, {"member": "In(CH3)3 + BCl3 → In(CH3)2Cl + BCl2CH3", "ωB97M-V": -103.3, "PW6B95-D3(BJ)": -105.0, "PBE0-D3(BJ)": -104.6, "r²SCAN-D4": -106.9}, {"member": "In(CH3)3 + BH3 → InH(CH3)2 + BH2CH3", "ωB97M-V": -37.7, "PW6B95-D3(BJ)": -37.9, "PBE0-D3(BJ)": -40.4, "r²SCAN-D4": -40.8}, {"member": "In(CH3)3 + CH3C(O)OH → In(CH3C(O)O)(CH3)2 + CH4", "note": "Its own record has doubts.", "ωB97M-V": -161.1, "PW6B95-D3(BJ)": -164.1, "PBE0-D3(BJ)": -155.5, "r²SCAN-D4": -170.9}, {"member": "In(CH3)3 + CH3CH(CH3)OH → In(CH3CH(CH3)O)(CH3)2 + CH4", "ωB97M-V": -71.1, "PW6B95-D3(BJ)": -75.1, "PBE0-D3(BJ)": -68.3, "r²SCAN-D4": -80.4}, {"member": "In(CH3)3 + CH3CH2OH → In(CH3CH2O)(CH3)2 + CH4", "ωB97M-V": -70.7, "PW6B95-D3(BJ)": -75.0, "PBE0-D3(BJ)": -68.4, "r²SCAN-D4": -80.6}, {"member": "In(CH3)3 + CH3OH → In(CH3O)(CH3)2 + CH4", "ωB97M-V": -68.6, "PW6B95-D3(BJ)": -72.8, "PBE0-D3(BJ)": -66.5, "r²SCAN-D4": -78.9}, {"member": "In(CH3)3 + CH3SH → In(CH3S)(CH3)2 + CH4", "ωB97M-V": -113.4, "PW6B95-D3(BJ)": -120.3, "PBE0-D3(BJ)": -118.4, "r²SCAN-D4": -122.2}, {"member": "In(CH3)3 + GeH4 → InH(CH3)2 + GeH3CH3", "ωB97M-V": -8.4, "PW6B95-D3(BJ)": -7.5, "PBE0-D3(BJ)": -8.9, "r²SCAN-D4": -8.0}, {"member": "In(CH3)3 + H2O2 → In(CH3)2(OOH) + CH4", "ωB97M-V": -81.0, "PW6B95-D3(BJ)": -85.5, "PBE0-D3(BJ)": -77.6, "r²SCAN-D4": -93.3}, {"member": "In(CH3)3 + HBr → In(CH3)2Br + CH4", "ωB97M-V": -178.2, "PW6B95-D3(BJ)": -185.6, "PBE0-D3(BJ)": -181.9, "r²SCAN-D4": -186.5}, {"member": "In(CH3)3 + HCOOH → In(HCOO)(CH3)2 + CH4", "note": "Its own record has doubts.", "ωB97M-V": -161.7, "PW6B95-D3(BJ)": -165.3, "PBE0-D3(BJ)": -156.6, "r²SCAN-D4": -172.2}, {"member": "In(CH3)3 + HCl → In(CH3)2Cl + CH4", "ωB97M-V": -162.7, "PW6B95-D3(BJ)": -169.6, "PBE0-D3(BJ)": -164.9, "r²SCAN-D4": -171.5}, {"member": "In(CH3)3 + HI → In(CH3)2I + CH4", "ωB97M-V": -182.5, "PW6B95-D3(BJ)": -191.2, "PBE0-D3(BJ)": -188.7, "r²SCAN-D4": -191.2}, {"member": "In(CH3)3 + HN(CH3)2 → In(N(CH3)2)(CH3)2 + CH4", "ωB97M-V": -45.5, "PW6B95-D3(BJ)": -48.3, "PBE0-D3(BJ)": -44.9, "r²SCAN-D4": -52.8}, {"member": "In(CH3)3 + N2H4 → In(NH2NH)(CH3)2 + CH4", "ωB97M-V": -44.8, "PW6B95-D3(BJ)": -46.8, "PBE0-D3(BJ)": -43.0, "r²SCAN-D4": -50.8}, {"member": "In(CH3)3 + PH3 → In(CH3)2(PH2) + CH4", "ωB97M-V": -75.7, "PW6B95-D3(BJ)": -82.9, "PBE0-D3(BJ)": -84.0, "r²SCAN-D4": -84.2}, {"member": "In(CH3)3 + Si(CH3)3(N(CH3)2) → In(N(CH3)2)(CH3)2 + Si(CH3)4", "ωB97M-V": 13.5, "PW6B95-D3(BJ)": 10.6, "PBE0-D3(BJ)": 9.5, "r²SCAN-D4": 5.7}, {"member": "In(CH3)3 + Si2Cl6 → In(SiCl3)(CH3)2 + SiCl3CH3", "note": "Its own record has doubts.", "ωB97M-V": -83.4, "PW6B95-D3(BJ)": -80.6, "PBE0-D3(BJ)": -79.1, "r²SCAN-D4": -79.3}, {"member": "In(CH3)3 + Si2H6 → In(SiH3)(CH3)2 + SiH3CH3", "ωB97M-V": -48.2, "PW6B95-D3(BJ)": -46.3, "PBE0-D3(BJ)": -44.9, "r²SCAN-D4": -45.8}, {"member": "In(CH3)3 + Si2H6 → InH(CH3)2 + CH3SiH2SiH3", "ωB97M-V": -20.7, "PW6B95-D3(BJ)": -19.2, "PBE0-D3(BJ)": -21.4, "r²SCAN-D4": -21.1}, {"member": "In(CH3)3 + SiCl(CH3)3 → In(CH3)2Cl + Si(CH3)4", "ωB97M-V": -48.7, "PW6B95-D3(BJ)": -51.7, "PBE0-D3(BJ)": -51.5, "r²SCAN-D4": -54.0}, {"member": "In(CH3)3 + SiCl4 → In(CH3)2Cl + SiCl3CH3", "ωB97M-V": -93.2, "PW6B95-D3(BJ)": -95.8, "PBE0-D3(BJ)": -96.5, "r²SCAN-D4": -98.3}, {"member": "In(CH3)3 + SiF4 → In(CH3)2F + SiF3CH3", "ωB97M-V": 8.9, "PW6B95-D3(BJ)": 6.0, "PBE0-D3(BJ)": 5.5, "r²SCAN-D4": 4.5}, {"member": "In(CH3)3 + SiH(CH3)3 → InH(CH3)2 + Si(CH3)4", "ωB97M-V": -28.5, "PW6B95-D3(BJ)": -24.9, "PBE0-D3(BJ)": -27.7, "r²SCAN-D4": -28.3}, {"member": "In(CH3)3 + SiH2Cl2 → In(CH3)2Cl + SiH2ClCH3", "ωB97M-V": -75.6, "PW6B95-D3(BJ)": -78.4, "PBE0-D3(BJ)": -78.7, "r²SCAN-D4": -80.9}, {"member": "In(CH3)3 + SiH2Cl2 → In(SiHCl2)(CH3)2 + CH4", "ωB97M-V": -50.0, "PW6B95-D3(BJ)": -58.7, "PBE0-D3(BJ)": -60.6, "r²SCAN-D4": -56.0}, {"member": "In(CH3)3 + SiH2Cl2 → InH(CH3)2 + SiHCl2CH3", "ωB97M-V": -41.4, "PW6B95-D3(BJ)": -38.7, "PBE0-D3(BJ)": -41.4, "r²SCAN-D4": -42.0}, {"member": "In(CH3)3 + SiH2I2 → In(CH3)2I + SiH2ICH3", "ωB97M-V": -114.2, "PW6B95-D3(BJ)": -114.6, "PBE0-D3(BJ)": -114.5, "r²SCAN-D4": -117.6}, {"member": "In(CH3)3 + SiH3N(CH3)2 → In(N(CH3)2)(CH3)2 + SiH3CH3", "ωB97M-V": 6.1, "PW6B95-D3(BJ)": 4.2, "PBE0-D3(BJ)": 3.0, "r²SCAN-D4": -1.4}, {"member": "In(CH3)3 + SiH4 → In(SiH3)(CH3)2 + CH4", "ωB97M-V": -46.6, "PW6B95-D3(BJ)": -54.1, "PBE0-D3(BJ)": -57.0, "r²SCAN-D4": -54.0}, {"member": "In(CH3)3 + SiHCl3 → In(SiCl3)(CH3)2 + CH4", "ωB97M-V": -57.9, "PW6B95-D3(BJ)": -67.2, "PBE0-D3(BJ)": -68.5, "r²SCAN-D4": -63.2}, {"member": "In(CH3)3 + SnCl4 → In(CH3)2Cl + Sn(CH3)Cl3", "ωB97M-V": -94.7, "PW6B95-D3(BJ)": -96.7, "PBE0-D3(BJ)": -97.0, "r²SCAN-D4": -98.6}, {"member": "In(CH3)3 + TiCl4 → In(CH3)2Cl + Ti(CH3)Cl3", "note": "Its own record has doubts.", "ωB97M-V": -15.1, "PW6B95-D3(BJ)": -9.2, "PBE0-D3(BJ)": -8.2, "r²SCAN-D4": -3.7}, {"member": "In(CH3)3 + Zn(C2H5)2 → In(C2H5)(CH3)2 + Zn(C2H5)(CH3)", "ωB97M-V": -5.2, "PW6B95-D3(BJ)": -4.7, "PBE0-D3(BJ)": -4.7, "r²SCAN-D4": -4.6}], "agreement": {"margin": 4.0, "all methods": {"on_each_member's_sign": {"agree": 41, "disagree": 0, "too_close_to_tell": 3}, "on_each_pair's_order": {"agree": 863, "disagree": 4, "too_close_to_tell": 79}}, "PW6B95-D3(BJ) against ωB97M-V": {"on_each_member's_sign": {"agree": 43, "disagree": 0, "too_close_to_tell": 1}, "on_each_pair's_order": {"agree": 887, "disagree": 1, "too_close_to_tell": 58}, "mean_difference": -2.29, "mean_absolute_difference_as_percent_of_the_mean_size": 5.2, "mean_absolute_difference_in_changes_between_members_as_percent_of_their_mean_size": 6.5}, "PBE0-D3(BJ) against ωB97M-V": {"on_each_member's_sign": {"agree": 42, "disagree": 0, "too_close_to_tell": 2}, "on_each_pair's_order": {"agree": 879, "disagree": 3, "too_close_to_tell": 64}, "mean_difference": -1.15, "mean_absolute_difference_as_percent_of_the_mean_size": 4.9, "mean_absolute_difference_in_changes_between_members_as_percent_of_their_mean_size": 7.4}, "r²SCAN-D4 against ωB97M-V": {"on_each_member's_sign": {"agree": 41, "disagree": 0, "too_close_to_tell": 3}, "on_each_pair's_order": {"agree": 875, "disagree": 2, "too_close_to_tell": 69}, "mean_difference": -4.55, "mean_absolute_difference_as_percent_of_the_mean_size": 8.4, "mean_absolute_difference_in_changes_between_members_as_percent_of_their_mean_size": 8.0}}}, {"quantity": "the enthalpy of the fastest path's highest saddle over the free reactants at 298 K, in kJ/mol", "methods_and_checks": ["Single points in def2-TZVPD in PySCF, on ωB97X-D3(BJ) structures (or in a few cases ωB97X-V's) that the learned potential OrbMol-v2 proposed, with harmonic thermal terms. Each is one reaction of free molecules in the gas, which was listed by rule, and the pair may react faster in another way. Against measurements on small molecules, ωB97M-V missed three of our five marks. Its reaction enthalpies are off by 7 kJ/mol on average (8%) in 27 cases with no transition metal, which passed, and by 20 (24%) in 14 with one, which missed. Its 16 rates of abstraction are off threefold on average, which passed. Its 12 other rates are off twentyfold, and their changes between like cases by 106%, which missed. The worst are its only two of transition metals: Ti(NMe2)4 with NH3 is ten million times too slow, for no known reason, and Fe(CO)4 with H2, which changes spin, 20,000 times too fast. Its 20 activation energies are off by 7 kJ/mol (42%), which missed. In that order CCSD(T), which lacks that Ti case, is off by 6%, 16%, elevenfold, eightfold and 21%. Four more cases have no calculated rate. Nearly all the rates are of silanes and germanes, and none is of Mo, W, Ru, Rh or Ir, nor of an exchange between centres, a silylation, an addition to an oxo or a transfer of O."], "members": [{"member": "In(CH3)3 + (CH3)2NNH2 → In(CH3N(CH3)NH)(CH3)2 + CH4", "ωB97M-V": 60.9, "PW6B95-D3(BJ)": 62.9, "PBE0-D3(BJ)": 51.0, "r²SCAN-D4": 40.4}, {"member": "In(CH3)3 + (CH3)3CNH2 → In((CH3)3CNH)(CH3)2 + CH4", "ωB97M-V": 64.3, "PW6B95-D3(BJ)": 65.5, "PBE0-D3(BJ)": 54.3, "r²SCAN-D4": 45.8}, {"member": "In(CH3)3 + BBr3 → In(CH3)2Br + BBr2CH3", "ωB97M-V": 12.6, "PW6B95-D3(BJ)": 12.2, "PBE0-D3(BJ)": 10.9, "r²SCAN-D4": 11.0}, {"member": "In(CH3)3 + BCl3 → In(CH3)2Cl + BCl2CH3", "ωB97M-V": 15.5, "PW6B95-D3(BJ)": 16.5, "PBE0-D3(BJ)": 14.2, "r²SCAN-D4": 11.4}, {"member": "In(CH3)3 + CH3C(O)OH → In(CH3C(O)O)(CH3)2 + CH4", "note": "Its own record has doubts.", "ωB97M-V": -29.3, "PW6B95-D3(BJ)": -24.2, "PBE0-D3(BJ)": -35.7, "r²SCAN-D4": -49.8}, {"member": "In(CH3)3 + CH3CH(CH3)OH → In(CH3CH(CH3)O)(CH3)2 + CH4", "ωB97M-V": 29.5, "PW6B95-D3(BJ)": 31.9, "PBE0-D3(BJ)": 23.3, "r²SCAN-D4": 9.6}, {"member": "In(CH3)3 + CH3CH2OH → In(CH3CH2O)(CH3)2 + CH4", "ωB97M-V": 30.0, "PW6B95-D3(BJ)": 32.0, "PBE0-D3(BJ)": 23.6, "r²SCAN-D4": 9.7}, {"member": "In(CH3)3 + CH3OH → In(CH3O)(CH3)2 + CH4", "ωB97M-V": 32.1, "PW6B95-D3(BJ)": 34.6, "PBE0-D3(BJ)": 25.4, "r²SCAN-D4": 11.0}, {"member": "In(CH3)3 + CH3SH → In(CH3S)(CH3)2 + CH4", "ωB97M-V": 41.8, "PW6B95-D3(BJ)": 35.2, "PBE0-D3(BJ)": 22.5, "r²SCAN-D4": 14.0}, {"member": "In(CH3)3 + GeH4 → InH(CH3)2 + GeH3CH3", "ωB97M-V": 142.9, "PW6B95-D3(BJ)": 137.2, "PBE0-D3(BJ)": 131.3, "r²SCAN-D4": 129.2}, {"member": "In(CH3)3 + H2O2 → In(CH3)2(OOH) + CH4", "ωB97M-V": 27.5, "PW6B95-D3(BJ)": 29.0, "PBE0-D3(BJ)": 21.2, "r²SCAN-D4": 4.7}, {"member": "In(CH3)3 + HBr → In(CH3)2Br + CH4", "ωB97M-V": 7.4, "PW6B95-D3(BJ)": 2.6, "PBE0-D3(BJ)": -7.3, "r²SCAN-D4": -14.8}, {"member": "In(CH3)3 + HCOOH → In(HCOO)(CH3)2 + CH4", "note": "Its own record has doubts.", "ωB97M-V": -28.0, "PW6B95-D3(BJ)": -23.4, "PBE0-D3(BJ)": -34.8, "r²SCAN-D4": -48.6}, {"member": "In(CH3)3 + HCl → In(CH3)2Cl + CH4", "ωB97M-V": 10.6, "PW6B95-D3(BJ)": 7.4, "PBE0-D3(BJ)": -2.7, "r²SCAN-D4": -11.7}, {"member": "In(CH3)3 + HI → In(CH3)2I + CH4", "ωB97M-V": 13.6, "PW6B95-D3(BJ)": 5.7, "PBE0-D3(BJ)": -4.0, "r²SCAN-D4": -10.4}, {"member": "In(CH3)3 + HN(CH3)2 → In(N(CH3)2)(CH3)2 + CH4", "ωB97M-V": 59.8, "PW6B95-D3(BJ)": 62.1, "PBE0-D3(BJ)": 48.9, "r²SCAN-D4": 38.7}, {"member": "In(CH3)3 + N2H4 → In(NH2NH)(CH3)2 + CH4", "ωB97M-V": 68.7, "PW6B95-D3(BJ)": 70.5, "PBE0-D3(BJ)": 58.3, "r²SCAN-D4": 46.9}, {"member": "In(CH3)3 + PH3 → In(CH3)2(PH2) + CH4", "ωB97M-V": 116.8, "PW6B95-D3(BJ)": 106.7, "PBE0-D3(BJ)": 91.2, "r²SCAN-D4": 83.8}, {"member": "In(CH3)3 + Si(CH3)3(N(CH3)2) → In(N(CH3)2)(CH3)2 + Si(CH3)4", "ωB97M-V": 114.4, "PW6B95-D3(BJ)": 113.1, "PBE0-D3(BJ)": 117.2, "r²SCAN-D4": 113.6}, {"member": "In(CH3)3 + Si2Cl6 → In(SiCl3)(CH3)2 + SiCl3CH3", "note": "Its own record has doubts.", "ωB97M-V": 83.4, "PW6B95-D3(BJ)": 74.8, "PBE0-D3(BJ)": 80.0, "r²SCAN-D4": 83.1}, {"member": "In(CH3)3 + Si2H6 → InH(CH3)2 + CH3SiH2SiH3", "ωB97M-V": 117.5, "PW6B95-D3(BJ)": 110.4, "PBE0-D3(BJ)": 105.6, "r²SCAN-D4": 105.8}, {"member": "In(CH3)3 + SiCl(CH3)3 → In(CH3)2Cl + Si(CH3)4", "ωB97M-V": 120.3, "PW6B95-D3(BJ)": 116.6, "PBE0-D3(BJ)": 120.0, "r²SCAN-D4": 118.0}, {"member": "In(CH3)3 + SiCl4 → In(CH3)2Cl + SiCl3CH3", "ωB97M-V": 92.1, "PW6B95-D3(BJ)": 87.7, "PBE0-D3(BJ)": 88.2, "r²SCAN-D4": 89.0}, {"member": "In(CH3)3 + SiF4 → In(CH3)2F + SiF3CH3", "ωB97M-V": 55.1, "PW6B95-D3(BJ)": 54.3, "PBE0-D3(BJ)": 57.6, "r²SCAN-D4": 48.9}, {"member": "In(CH3)3 + SiH(CH3)3 → InH(CH3)2 + Si(CH3)4", "ωB97M-V": 128.8, "PW6B95-D3(BJ)": 125.9, "PBE0-D3(BJ)": 121.2, "r²SCAN-D4": 119.9}, {"member": "In(CH3)3 + SiH2Cl2 → In(CH3)2Cl + SiH2ClCH3", "ωB97M-V": 69.4, "PW6B95-D3(BJ)": 64.1, "PBE0-D3(BJ)": 62.0, "r²SCAN-D4": 60.5}, {"member": "In(CH3)3 + SiH2Cl2 → In(SiHCl2)(CH3)2 + CH4", "ωB97M-V": 145.8, "PW6B95-D3(BJ)": 133.7, "PBE0-D3(BJ)": 119.4, "r²SCAN-D4": 116.5}, {"member": "In(CH3)3 + SiH2Cl2 → InH(CH3)2 + SiHCl2CH3", "ωB97M-V": 77.2, "PW6B95-D3(BJ)": 68.2, "PBE0-D3(BJ)": 64.3, "r²SCAN-D4": 63.3}, {"member": "In(CH3)3 + SiH2I2 → In(CH3)2I + SiH2ICH3", "ωB97M-V": 64.3, "PW6B95-D3(BJ)": 56.9, "PBE0-D3(BJ)": 54.4, "r²SCAN-D4": 57.0}, {"member": "In(CH3)3 + SiH3N(CH3)2 → In(N(CH3)2)(CH3)2 + SiH3CH3", "ωB97M-V": 57.4, "PW6B95-D3(BJ)": 59.0, "PBE0-D3(BJ)": 54.9, "r²SCAN-D4": 51.6}, {"member": "In(CH3)3 + SiH4 → In(SiH3)(CH3)2 + CH4", "ωB97M-V": 155.3, "PW6B95-D3(BJ)": 143.7, "PBE0-D3(BJ)": 127.7, "r²SCAN-D4": 123.4}, {"member": "In(CH3)3 + SiHCl3 → In(SiCl3)(CH3)2 + CH4", "ωB97M-V": 136.0, "PW6B95-D3(BJ)": 123.5, "PBE0-D3(BJ)": 109.0, "r²SCAN-D4": 106.8}, {"member": "In(CH3)3 + SnCl4 → In(CH3)2Cl + Sn(CH3)Cl3", "ωB97M-V": 5.9, "PW6B95-D3(BJ)": 4.2, "PBE0-D3(BJ)": 6.5, "r²SCAN-D4": 3.0}, {"member": "In(CH3)3 + TiCl4 → In(CH3)2Cl + Ti(CH3)Cl3", "note": "Its own record has doubts.", "ωB97M-V": 1.4, "PW6B95-D3(BJ)": -4.0, "PBE0-D3(BJ)": 0.7, "r²SCAN-D4": -0.9}], "agreement": {"margin": 4.0, "all methods": {"on_each_member's_sign": {"agree": 29, "disagree": 3, "too_close_to_tell": 2}, "on_each_pair's_order": {"agree": 479, "disagree": 21, "too_close_to_tell": 61}}, "PW6B95-D3(BJ) against ωB97M-V": {"on_each_member's_sign": {"agree": 32, "disagree": 0, "too_close_to_tell": 2}, "on_each_pair's_order": {"agree": 517, "disagree": 1, "too_close_to_tell": 43}, "mean_difference": -3.07, "mean_absolute_difference_as_percent_of_the_mean_size": 7.2, "mean_absolute_difference_in_changes_between_members_as_percent_of_their_mean_size": 9.8}, "PBE0-D3(BJ) against ωB97M-V": {"on_each_member's_sign": {"agree": 30, "disagree": 1, "too_close_to_tell": 3}, "on_each_pair's_order": {"agree": 501, "disagree": 9, "too_close_to_tell": 51}, "mean_difference": -9.43, "mean_absolute_difference_as_percent_of_the_mean_size": 15.0, "mean_absolute_difference_in_changes_between_members_as_percent_of_their_mean_size": 15.6}, "r²SCAN-D4 against ωB97M-V": {"on_each_member's_sign": {"agree": 29, "disagree": 3, "too_close_to_tell": 2}, "on_each_pair's_order": {"agree": 494, "disagree": 17, "too_close_to_tell": 50}, "mean_difference": -15.3, "mean_absolute_difference_as_percent_of_the_mean_size": 23.5, "mean_absolute_difference_in_changes_between_members_as_percent_of_their_mean_size": 19.5}}}]}